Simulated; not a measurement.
{"formula": "CuGa8", "space_group": "I4/mmm", "property": "orbital make-up of the electronic states", "method": {"name": "r²SCAN, with Löwdin's projections of the states", "program": "our DFT code", "known_error": "In our tests on 61 crystals, our DFT code and VASP agreed within 0.05 eV on a centre and 1 point on a share nine times in ten, but another choice of orbitals often changes a share by 10 to 60% of itself, and typically moves a centre by 0.1 eV, or by 0.3 for an early metal's d and 0.7 for a metal's p."}, "notes": ["Our DFT code projects the states on free atoms' orbitals, made orthogonal by Löwdin's method, and our own script averages over energy, so counts and shares are approximate.", "A shell's centre is the mean energy of the middle 80% of its filled states, over all its element's atoms, and its marks are the means around their 10% and 90% points. Its count includes its share of the bonds, so a formally empty shell has one too.", "Energies are from the Fermi level, and states are counted down to −12 eV, or −17 for Ga 4s and Ga 4p. A shell may have gaps between its marks, so its centre is a mean and needn't be a level. Weight in a distant band can pull a mark far out, and the centre too.", "Densities of states are of both spins, and are converged to about 5%, except beside narrow peaks and in dips. Those at the Fermi level are averaged over about 0.1 eV, so beside a steep edge they take in its tail.", "The rest of the states lies in shells that aren't named, such as most elements' outer s, or in no orbital, as between the atoms. Most metals' empty p shells aren't projected on, so their neighbours' counts and shares take in part of that weight."], "structure": {"cell": {"a": 8.652, "c": 4.014}, "sites": [["Cu", "2a", 0, 0, 0], ["Ga", "8h", 0.3408, 0.3408, 0], ["Ga", "8i", 0.3252, 0, 0]], "relaxed_in": "r²SCAN", "starting_structure": "a guess, made by putting other elements into a known structure and scaling its cell"}, "values": {"filled_shells": {"Cu 3d": {"electrons_per_atom": 9.7, "centre_eV": -3.28, "lower_mark_eV": -4.3, "upper_mark_eV": -2.4}, "Ga 4s": {"electrons_per_atom": 1.2, "centre_eV": -5.4, "lower_mark_eV": -10.3, "upper_mark_eV": -0.9}, "Ga 4p": {"electrons_per_atom": 1.9, "centre_eV": -4.58, "lower_mark_eV": -9.6, "upper_mark_eV": -0.8}}, "states_at_the_fermi_level_per_eV_per_atom": 0.3, "mean_states_per_eV_per_atom_in_ranges_from_the_fermi_level": {"−1.5 to 0 eV": 0.36, "−0.3 to 0 eV": 0.34, "0 to 0.3 eV": 0.3, "0 to 1.5 eV": 0.35}, "shares_at_the_fermi_level_percent": {"Ga 4p": 59, "Ga 4s": 32, "Cu 3d": 3, "the rest": 6}, "states_at_the_fermi_level_per_eV_per_atom_of_its_element": {"Cu 3d": 0.083, "Ga 4s": 0.11, "Ga 4p": 0.2}}, "ground_state": {"method": "r²SCAN", "program": "our DFT code", "energy_above_hull_meV_per_atom": 161, "magnetic_order": "none"}, "notes_on_the_results": {"notes": ["Within 1.5 eV of the Fermi level the density of states, per eV and atom and averaged over about 0.1 eV, is highest (0.39) at −0.80 eV. Within 1.5 eV of the Fermi level it is lowest (0.30) at +0.10 eV."]}, "run_times": {"this_property": ["Our DFT code, r²SCAN single point with density of states (9 atoms, 10×10×10 k-mesh, 18×18×18 k-mesh for the density of states): 28 s on 16 vCPUs (AMD EPYC)."]}}